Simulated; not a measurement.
{"formula": "Ca3PdSi3", "space_group": "C2/m", "property": "orbital make-up of the electronic states", "method": {"name": "r²SCAN, with Löwdin's projections of the states", "program": "our DFT code", "known_error": "In our tests on 61 crystals, our DFT code and VASP agreed within 0.05 eV on a centre and 1 point on a share nine times in ten, but another choice of orbitals often changes a share by 10 to 60% of itself, and typically moves a centre by 0.1 eV, or by 0.3 for an early metal's d and 0.7 for a metal's p."}, "notes": ["Our DFT code projects the states on free atoms' orbitals, made orthogonal by Löwdin's method, and our own script averages over energy, so counts and shares are approximate.", "A shell's centre is the mean energy of the middle 80% of its filled states, over all its element's atoms, and its marks are the means around their 10% and 90% points. Its count includes its share of the bonds, so a formally empty shell has one too.", "Energies are from the Fermi level, and states are counted down to −12 eV, or −17 for Si 3p. A shell may have gaps between its marks, so its centre is a mean and needn't be a level. Weight in a distant band can pull a mark far out, and the centre too.", "Densities of states are of both spins, and are converged to about 5%, except beside narrow peaks and in dips. Those at the Fermi level are averaged over about 0.1 eV, so beside a steep edge they take in its tail.", "The rest of the states lies in shells that aren't named, such as most elements' outer s, or in no orbital, as between the atoms. Most metals' empty p shells aren't projected on, so their neighbours' counts and shares take in part of that weight.", "The empty d shell of Ca is projected on for the shares, and not for the counts.", "The d shell of Ca is wide enough to take in part of the neighbours' states, so its weight at the Fermi level can be too high."], "structure": {"cell": {"a": 10.578, "b": 4.396, "c": 13.969, "beta": 111.07}, "sites": [["Ca", "4i", 0.0322, 0, 0.3779], ["Ca", "4i", 0.103, 0, 0.9222], ["Ca", "4i", 0.2473, 0, 0.2314], ["Pd", "4i", 0.2487, 0, 0.5961], ["Si", "4i", 0.3749, 0, 0.4633], ["Si", "4i", 0.3985, 0, 0.9235], ["Si", "4i", 0.4534, 0, 0.7689]], "relaxed_in": "r²SCAN", "starting_structure": "a guess, made by putting other elements into a known structure and scaling its cell"}, "values": {"filled_shells": {"Pd 4d": {"electrons_per_atom": 9.4, "centre_eV": -3.36, "lower_mark_eV": -4.5, "upper_mark_eV": -1.8}, "Si 3p": {"electrons_per_atom": 3.6, "centre_eV": -2.4, "lower_mark_eV": -5.4, "upper_mark_eV": -0.6}}, "states_at_the_fermi_level_per_eV_per_atom": 0.31, "mean_states_per_eV_per_atom_in_ranges_from_the_fermi_level": {"−1.5 to 0 eV": 0.53, "−0.3 to 0 eV": 0.36, "0 to 0.3 eV": 0.29, "0 to 1.5 eV": 0.37}, "shares_at_the_fermi_level_percent": {"Si 3p": 46, "Ca 3d": 32, "Pd 4d": 12, "the rest": 10}, "states_at_the_fermi_level_per_eV_per_atom_of_its_element": {"Ca 3d": 0.24, "Pd 4d": 0.26, "Si 3p": 0.34}}, "ground_state": {"method": "r²SCAN", "program": "our DFT code", "energy_above_hull_meV_per_atom": 10, "magnetic_order": "none"}, "notes_on_the_results": {"notes": ["Within 1.5 eV of the Fermi level the density of states, per eV and atom and averaged over about 0.1 eV, is highest (0.76) at −1.20 eV. Within 1.5 eV of the Fermi level it is lowest (0.24) at the upper end of that range."]}, "run_times": {"this_property": ["Our DFT code, r²SCAN single point with density of states, 2 runs (14 atoms, 9×9×9 k-mesh, 16×16×16 k-mesh for the density of states): 2.3 to 2.8 min each on 16 vCPUs.", "Of these, the runs added for the analysis of the shells (methods run: r²SCAN) used 36 vCPU-minutes.", "Of these, the runs added for the analysis of the Fermi level (methods run: r²SCAN) used 45 vCPU-minutes.", "A calculation may also rest on runs that weren't added for it."]}}